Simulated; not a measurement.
{"formula": "Ti5MnIr6", "space_group": "Immm", "property": "Bader charges", "method": {"name": "r²SCAN, with Bader's analysis of the density", "program": "our DFT code", "known_error": "In our tests on over 100 crystals, our DFT code's and VASP's mean charges of an element differed by 0.01 e in the median, and by about 0.3 e at most, in perchlorates, where our DFT code's match a calculation with all the electrons."}, "notes": ["A Bader charge is not an oxidation state: in a salt it's usually smaller, and in an alloy it also counts how the atoms share the space.", "Our own script averages the atoms' charges, and gives any maximum of the density on a bond between two like atoms of a non-metal or metalloid to those atoms.", "Electrons between the atoms, as in an electride, count as an atom's unless the density has a maximum there.", "The values leave out spin–orbit coupling.", "The remaining notes are on the crystal's structure and ground state.", "r²SCAN can give a metal moments that are too large, or that the real one lacks, and can choose the wrong order."], "structure": {"cell": {"a": 4.169, "b": 6.863, "c": 12.376}, "sites": [["Ti", "2a", 0, 0, 0], ["Ti", "4i", 0, 0, 0.3501], ["Ti", "4j", 0.5, 0, 0.1789], ["Mn", "2d", 0.5, 0, 0.5], ["Ir", "4h", 0, 0.2745, 0.5], ["Ir", "8l", 0, 0.2353, 0.1679]], "relaxed_in": "r²SCAN", "starting_structure": "a guess, made by putting other elements into another crystal's structure, and relaxing or resizing it with learned potentials"}, "values": {"mean_charges_e": {"Ti": 1.57, "Mn": 0.75, "Ir": -1.44}, "mean_basin_volumes_Å3": {"Ti": 8.7, "Mn": 10.9, "Ir": 20.4}}, "ground_state": {"method": "r²SCAN", "program": "our DFT code", "energy_above_hull_meV_per_atom": 4, "magnetic_order": "antiferromagnetic"}, "run_times": {"this_property": ["Our DFT code, r²SCAN single point with Bader charges (24 atoms, 240 k-points, spin-polarised): 87 s on 16 vCPUs (AMD EPYC)."]}}